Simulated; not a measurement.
{"formula": "YIrB4", "space_group": "I4/mmm", "property": "Bader charges", "method": {"name": "r²SCAN, with Bader's analysis of the density", "program": "our DFT code", "known_error": "In our tests on over 100 crystals, our DFT code's and VASP's mean charges of an element differed by 0.01 e in the median, and by about 0.3 e at most, in perchlorates, where our DFT code's match a calculation with all the electrons."}, "notes": ["A Bader charge is not an oxidation state: in a salt it's usually smaller, and in an alloy it also counts how the atoms share the space.", "Our own script averages the atoms' charges, and gives any maximum of the density on a bond between two like atoms of a non-metal or metalloid to those atoms.", "Electrons between the atoms, as in an electride, count as an atom's unless the density has a maximum there.", "The values leave out spin–orbit coupling."], "structure": {"cell": {"a": 7.88, "c": 8.489}, "sites": [["Y", "4d", 0, 0.5, 0.25], ["Y", "4e", 0, 0, 0.2817], ["Ir", "8i", 0.2408, 0, 0], ["B", "16l", 0.2356, 0.3923, 0], ["B", "16m", 0.236, 0.236, 0.1511]], "relaxed_in": "r²SCAN", "starting_structure": "a guess, made by putting other elements into another crystal's structure, and relaxing or resizing it with learned potentials"}, "values": {"mean_charges_e": {"Y": 1.93, "Ir": -0.71, "B": -0.31}, "mean_basin_volumes_Å3": {"Y": 13.4, "Ir": 17.8, "B": 8.7}}, "ground_state": {"method": "r²SCAN", "program": "our DFT code", "energy_above_hull_meV_per_atom": 0, "magnetic_order": "none"}, "run_times": {"this_property": ["Our DFT code, r²SCAN single point with Bader charges (24 atoms, 7×7×7 k-mesh): 15 s on 16 vCPUs (AMD EPYC)."]}}